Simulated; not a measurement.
{"formula": "GdAu2(SO4)4", "space_group": "C2/m", "property": "magnetic ground state among collinear orders", "method": {"name": "r²SCAN", "program": "dft", "known_error": "On compounds whose moments are Gd's in our tests, it told rightly whether a magnet has a net moment or is an antiferromagnet in 74 of 88, and gave a net moment to 14 of the 68 antiferromagnets. Its competing phases and elements may have used any of our builds. Put on one zero, their energies agreed within 0.13 meV per atom in nine of ten, but about one magnetic run in fifty ended in another state."}, "notes": ["The moments are spins alone, and a site's is that within a sphere whose radius is about 0.4 of its atom's shortest bond.", "A label such as Au1 counts that element's sites, in the structure's order.", "The values with spin–orbit coupling rest on a further run, with no atom moved and the spins started along c. All the others leave it out."], "caution": "Some of these results are doubtful; see the notes after them.", "structure": {"cell": {"a": 8.914, "b": 8.913, "c": 8.607, "beta": 108.51}, "sites": [["Gd", "2a", 0, 0, 0], ["Au", "2c", 0, 0, 0.5], ["Au", "2d", 0, 0.5, 0.5], ["S", "8j", 0.1715, 0.2512, 0.7415], ["O", "8j", 0.0241, 0.3497, 0.6789], ["O", "8j", 0.1409, 0.1594, 0.8682], ["O", "8j", 0.1854, 0.1584, 0.6035], ["O", "8j", 0.1879, 0.1555, 0.1996]], "relaxed_in": "r²SCAN", "starting_structure": "a guess, made by putting other elements into another crystal's structure, and relaxing or resizing it with learned potentials"}, "values": {"magnetic_order": "ferromagnetic", "kind_of_order_is_decided_in_this_method": false, "net_moment_μB_per_formula_unit": 8.0, "magnetisation_T": 0.29, "site_moments_μB": {"Gd": 6.91, "Au1": 0.52, "O3": 0.08}, "with_spin_orbit": {"sizes_of_spin_moments_μB": {"Gd": 6.88, "Au": {"from": 0.0, "to": 0.51}}, "net_spin_moment_μB_per_formula_unit": 7.96}, "without_it_on_the_same_k_points": {"sizes_of_spin_moments_μB": {"Gd": 6.91, "Au": {"from": 0.0, "to": 0.52}}, "net_spin_moment_μB_per_formula_unit": 8.0}, "list_of_orders": [{"order": "spins opposed in all of the Au1–Au1 pairs at 6.30 Å and all of the Au1–Gd pairs at 4.30 Å", "energy_meV_per_magnetic_atom": -0.1}, {"order": "spins opposed in none of the Au1–Au1 pairs at 6.30 Å and half of the Au1–Gd pairs at 4.30 Å", "energy_meV_per_magnetic_atom": -0.1}, {"order": "spins opposed in half of the Au1–Au1 pairs at 6.30 Å and half of the Au1–Gd pairs at 4.30 Å", "energy_meV_per_magnetic_atom": -0.1}, {"order": "parallel spins", "energy_meV_per_magnetic_atom": 0}]}, "ground_state": {"method": "r²SCAN", "program": "dft", "energy_above_hull_meV_per_atom": 0}, "notes_on_the_results": {"notes": ["By their coarse meshes of k-points, the list's energies can be several meV off.", "The lowest orders that were compared lie within 1 meV per magnetic atom of each other, so in this method the crystal would order only below about 10 K, if at all, unless other pairs of spins couple more strongly.", "The magnetic order is undecided, since the lowest states are too close to rank with confidence. One of them has opposed spins and no net moment, and the values are for another.", "No state is clearly lower than this one, of those found from nine collinear starts. The list's distances and energies, per magnetic atom, are from rougher runs with fewer k-points, on the structure relaxed from parallel spins. With the full k-points, and relaxed only where that promised a gain, the best other state lies 0.1 meV per magnetic atom lower. That is so slight that parallel spins are shown by convention. In the rougher runs, an opposed order at −0.1 meV per magnetic atom has a gap in r²SCAN that is 0.07 eV wider than parallel spins'. The list leaves out further states, from 0.0 up. The atoms that count as magnetic here are all of the Gd and half of the Au.", "Without a U, the gap in r²SCAN of a compound with moments on an open d shell can be several times too narrow."]}}